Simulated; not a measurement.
{"formula": "BaLaF6", "space_group": "P-1", "property": "magnetic ground state among collinear orders", "method": {"name": "r²SCAN", "program": "dft", "known_error": "On insulators without a U in our tests, it told rightly whether a magnet has a net moment or is an antiferromagnet in 124 of 135, missed measured ordered moments by 0.4 μB on average, and gave an order to 9 of 22 that really have none. Its competing phases and elements may have used any of our builds. Put on one zero, their energies agreed within 0.13 meV per atom in nine of ten, but about one magnetic run in fifty ended in another state."}, "notes": ["The moments are spins alone, and a site's is that within a sphere whose radius is about 0.4 of its atom's shortest bond.", "A label such as F1 counts that element's sites, in the structure's order.", "Where the moments lie on non-metals, the gap in r²SCAN can be far narrower than a hybrid functional's."], "caution": "Some of these results are doubtful; see the notes after them.", "values": {"magnetic_order": "ferromagnetic", "kind_of_order_is_decided_in_this_method": false, "net_moment_μB_per_formula_unit": 1.0, "magnetisation_T": 0.091, "site_moments_μB": {"F1": 0.55, "F4": 0.48, "F5": 0.46, "F6": 0.04, "F8": 0.22, "F9": 0.46}, "list_of_orders": [{"order": "spins opposed in all of the F1–F5 pairs at 2.88 Å, all of the F4–F5 pairs at 3.21 Å, none of the F4–F9 pairs at 3.38 Å and all at 5.17 Å", "energy_meV_per_magnetic_atom": -0.4}, {"order": "spins opposed in all of the F1–F5 pairs at 2.88 Å, none of the F4–F5 pairs at 3.21 Å, none of the F4–F9 pairs at 3.38 Å and all at 5.17 Å", "energy_meV_per_magnetic_atom": -0.4}, {"order": "spins opposed in all of the F1–F5 pairs at 2.88 Å, all of the F4–F5 pairs at 3.21 Å, none of the F4–F9 pairs at 3.38 Å and none at 5.17 Å", "energy_meV_per_magnetic_atom": -0.3}, {"order": "spins opposed in all of the F1–F5 pairs at 2.88 Å, none of the F4–F5 pairs at 3.21 Å, all of the F4–F9 pairs at 3.38 Å and all at 5.17 Å", "energy_meV_per_magnetic_atom": 0}]}, "structure": {"cell": {"a": 7.652, "b": 8.663, "c": 8.643, "alpha": 104.46, "beta": 111.3, "gamma": 92.99}, "sites": [["Ba", "2i", 0.1729, 0.4302, 0.236], ["Ba", "2i", 0.3012, 0.3194, 0.7606], ["La", "2i", 0.2194, 0.9057, 0.249], ["La", "2i", 0.3436, 0.7997, 0.7664], ["F", "1a", 0, 0, 0], ["F", "1f", 0.5, 0, 0.5], ["F", "2i", 0.0382, 0.3322, 0.8906], ["F", "2i", 0.1187, 0.1576, 0.4102], ["F", "2i", -0.0993, -0.0141, 0.2874], ["F", "2i", 0.1305, 0.5569, 0.68], ["F", "2i", 0.1969, 0.7736, 0.4648], ["F", "2i", 0.1388, 0.8071, 0.9321], ["F", "2i", 0.4194, 0.5116, 0.5687], ["F", "2i", 0.3526, 0.1705, 0.2479], ["F", "2i", 0.4878, 0.0788, 0.873], ["F", "2i", 0.3544, 0.6748, 0.2109], ["F", "2i", 0.4803, 0.3792, 0.0947]], "relaxed_in": "r²SCAN", "starting_structure": "a guess, made by putting other elements into another crystal's structure, and relaxing or resizing it with learned potentials"}, "ground_state": {"method": "r²SCAN", "program": "dft", "energy_above_hull_meV_per_atom": 65}, "notes_on_the_results": {"notes": ["By their coarse meshes of k-points, the list's energies can be several meV off.", "The lowest orders that were compared lie within 1 meV per magnetic atom of each other, so in this method the crystal would order only below about 10 K, if at all, unless other pairs of spins couple more strongly.", "The crystal's relaxation moved far from the starting structure.", "The magnetic order is undecided, since the lowest states are too close to rank with confidence. One of them has opposed spins and no net moment, and the values are for another.", "No state is clearly lower than this one, of those found from 48 collinear starts. The list's distances and energies, per magnetic atom, are from rougher runs with fewer k-points, on the structure relaxed from parallel spins. With the full k-points, and relaxed only where that promised a gain, the best other state lies 0.1 meV per magnetic atom lower. That is so slight that parallel spins are shown by convention. The list leaves out further states, from −0.3 up. The atoms that count as magnetic here are 29% of the F."]}}